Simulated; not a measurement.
{"property": "binding of a point defect to a dislocation", "host": "Ru", "host_structure": "hcp", "dislocation": "prismatic ⟨a⟩ edge dislocation", "burgers_vector": "1/3⟨11-20⟩, 2.69 Å long", "line": "[0001]", "glide_plane": "{1-100}", "defect": "Ga in place of Ru", "series": ["Substitutes for Ru, and its vacancy, at the prismatic ⟨a⟩ edge dislocation in Ru, by defect", "Ga in place of Ru at the dislocations of Ru, by dislocation", "Substitutional Ga at the prismatic ⟨a⟩ edge dislocation in hcp elements, by host"], "definition": "The defect's energy in the perfect crystal less that at its best place found at the core, each over the same cell without it, so that a positive value means attraction. The defect is defined by the atoms added and removed, and may take any shape.", "cell": "A periodic cell of 648 atoms, 8.5 Å long along the line, has two straight dislocations of opposite sign. Each lies 21 Å from the nearest other, and the cell was strained to cancel its mean normal stresses across the line, which leaves shear stresses of up to 0.3 GPa. Like dislocations repeat every 37 Å on a glide plane, which makes a split or spread core narrower than a lone one. One dislocation takes the defect.", "method": "Plane-wave PAW DFT in our DFT code, at 0 K, with no vibrations or spin–orbit coupling. Every run has a cutoff of 330 eV (the middle of its fade, and below the program's default for many elements), with our DFT code's larger frozen core for Ru, and Gaussian smearing of 0.25 eV. PBEsol relaxed the structures, at its own lattice. The values in r²SCAN and RPBE are single points on those, scaled to each one's own volume. Each supercell's energy follows our DFT code's search for lower electronic states, magnetic ones included. The reference is a perfect supercell of 256 atoms with the same length along the line. Forces are under 0.02 eV/Å, with the atoms over 11 Å across the line from the defect held, on a 1×1×2 k-mesh that is shifted by a quarter step. Half-shifted meshes of 2×2×7 and 3×3×7 in the two cells, run from the same moments with no new search, change PBEsol's binding by +0.01 eV, which is added to each method's value. They also decide between places within 0.08 eV.", "search": "At the core the learned potential PET-MAD made 47 relaxations, from unlike sites and from random leaps. DFT relaxed 5 structures: the lowest of those and some sites picked for their strain or bonding. The perfect crystal was searched likewise, with 1 in DFT.", "known_errors": "This kind of calculation narrowly missed its check against measurements. r²SCAN gave 9 of 13 bindings within a factor of 1.5 (median error 18%), while H in Al, N in Fe, O in Ta and Ag in Al were 36 to 70% too weak. Differences between like cases had 13 of 16 signs right, but a median error of 53%, where 50% was allowed. That covers only the hosts Al, Fe, Ni, Cu, Ag, Ta and W. In a test with embedded-atom potentials, this cell bound a vacancy 27% more strongly in Mg and 57% more strongly in Zr than a cell over twice as wide. In 5 DFT repeats, a line at least half as long again changed the binding by 0.015 eV (3%) on average. In 11 random cases, a search twice as wide and from another seed changed none by over 0.03 eV (3%). On nine bindings in Al, Cu, Mo and W, eight of them in smaller cells, r²SCAN in VASP differed by 0.012 eV (2%) on average, and by at most 0.035 eV (9%). On 27 in Al, Nb and Ta it differed by 0.029 eV (4%) on average, and most for Fe, whose moments differed too: by 0.12 eV (14%) in Ta, and by 0.23 eV in Nb, where our DFT code found no binding. In 58 tests of r²SCAN, PBEsol and RPBE on small cells, these settings gave forces within 0.5% of those at 600 eV with the default cores.", "binding_energy_eV": {"PBEsol": 1.13, "r²SCAN": 1.11, "RPBE": 1.08}, "agreement": "All find attraction. They span 0.05 eV, or 5% of their mean size.", "by_place": {"about": "PBEsol's binding at each unlike place that it relaxed, on the relaxations' mesh, plus the finer meshes' change of the best place's binding. So the other rows can be 0.1 eV off.", "columns": ["x from the core's middle (Å)", "y", "the clean site's volume (% over the crystal's)", "nearest atoms", "binding (eV)"], "rows": [[-0.9, 1.3, 21.2, "11 Ru at 2.58–3.03 Å", 1.13], [0.6, 2.1, 11.1, "9 Ru at 2.46–2.87 Å", 1.1], [0.4, -0.5, 3.6, "9 Ru at 2.40–2.70 Å", 1.08], [0.5, -3.7, -5.0, "12 Ru at 2.56–2.70 Å", 0.16], [16.1, 0.2, 0.0, "12 Ru at 2.66–2.72 Å", 0.01, "between the dislocations"]]}, "structures_in_PBEsol": {"about": "Of the main states. Atoms are given in Å from the guest, with z along the line, and at the core y normal to {1-100}. The crystal's nearest neighbours are 2.66 Å apart. A Löwdin charge depends on its basis, and suits only a comparison of the two places.", "clean_core": {"atoms_unlike_the_crystal's_by_common_neighbour_analysis_in_4.25_ang_of_line": {"bcc": 1, "other": 9}}, "at_the_core": {"ang_from_the_core's_middle": 1.6, "side": "away from the extra half-plane (stretched)", "clean_site's_Voronoi_volume_percent_over_the_crystal's": 21.2, "nearest_atoms": "11 Ru at 2.58–3.03 Å", "ang_off_its_site": 0.2, "host_atoms_that_moved_over_0.3_bonds": 0, "Lowdin_charge_e": -0.73, "moment_added_to_the_cell_muB": 0.0, "atoms": ["Ga 0.00 0.00 0.00", "Ru 0.10 -2.58 0.00", "Ru -1.57 2.13 0.00", "Ru 1.66 2.09 0.00", "Ru -1.75 0.65 -2.14", "Ru -1.75 0.65 2.14", "Ru 1.83 0.62 2.14", "Ru 1.83 0.62 -2.14", "Ru -1.10 -1.70 -2.16", "Ru -1.10 -1.70 2.16", "Ru 1.33 -1.68 -2.14", "Ru 1.33 -1.68 2.15", "Ru -3.30 -0.09 0.00", "Ru 3.44 -0.13 0.00", "Ru 0.05 2.72 -2.13", "Ru 0.05 2.72 2.13", "Ru -2.41 -2.53 0.00", "Ru 2.61 -2.56 0.00"]}, "in_the_perfect_crystal": {"nearest_atoms": "12 Ru at 2.65–2.72 Å", "ang_off_its_site": 0.0, "host_atoms_that_moved_over_0.3_bonds": 0, "Lowdin_charge_e": -0.75, "moment_added_to_the_cell_muB": 0.0, "atoms": ["Ga 0.00 0.00 0.00", "Ru -1.35 -0.78 -2.15", "Ru -1.35 -0.78 2.15", "Ru 1.35 -0.78 2.15", "Ru 0.00 1.56 2.15", "Ru 1.35 -0.78 -2.15", "Ru 0.00 1.56 -2.15", "Ru 1.36 2.35 0.00", "Ru 2.71 0.01 0.00", "Ru 1.35 -2.35 0.00", "Ru -1.36 2.35 0.00", "Ru -2.72 0.01 0.00", "Ru -1.35 -2.36 0.00", "Ru 0.00 -3.10 -2.13", "Ru 0.00 -3.10 2.13", "Ru -2.69 1.56 2.13", "Ru -2.69 1.56 -2.13", "Ru 2.69 1.55 -2.13", "Ru 2.69 1.56 2.13"]}}, "run_times": ["PBEsol relaxation of the host alone in the dipole's cell, with a search for lower electronic states, in our DFT code (648 atoms): 195 s on one H200.", "a search of a defect's sites and shapes, with the learned potential PET-MAD, 2 runs (256 to 648 atoms): 87 to 121 s each on 16 vCPUs (AMD EPYC, Intel Xeon).", "PBEsol relaxation of the defect in the dipole's cell, with a search for lower electronic states, in our DFT code, 5 runs (648 atoms): 145 to 157 s each on one H200.", "PBEsol single point of the host alone in the dipole's cell, on a finer mesh, in our DFT code (648 atoms): 81 s on one H200.", "PBEsol single point of the defect in the dipole's cell, on a finer mesh, in our DFT code, 2 runs (648 atoms): 79 to 81 s each on one H200.", "PBEsol single point of the defect in the dipole's cell, on a finer mesh, in our DFT code (648 atoms): 96 s on one H100.", "r²SCAN single point of the defect in the dipole's cell, with a search for lower electronic states, in our DFT code (648 atoms): 376 s on one H200.", "r²SCAN single point of the host alone in the dipole's cell, with a search for lower electronic states, in our DFT code (648 atoms): 259 s on one H200.", "RPBE single point of the defect in the dipole's cell, with a search for lower electronic states, in our DFT code (648 atoms): 150 s on one H200.", "RPBE single point of the host alone in the dipole's cell, with a search for lower electronic states, in our DFT code (648 atoms): 136 s on one H200.", "PBEsol relaxation of the host alone in the perfect supercell, with a search for lower electronic states, in our DFT code (256 atoms): 602 s on 16 vCPUs (AMD EPYC).", "PBEsol relaxation of the defect in the perfect supercell, with a search for lower electronic states, in our DFT code (256 atoms): 873 s on 16 vCPUs (Intel Xeon).", "PBEsol single point of the host alone in the perfect supercell, on a finer mesh, in our DFT code (256 atoms): 25 s on one H200.", "PBEsol single point of the defect in the perfect supercell, on a finer mesh, in our DFT code (256 atoms): 29 s on one H200.", "r²SCAN single point of the defect in the perfect supercell, with a search for lower electronic states, in our DFT code (256 atoms): 1,523 s on 16 vCPUs (AMD EPYC).", "r²SCAN single point of the host alone in the perfect supercell, with a search for lower electronic states, in our DFT code (256 atoms): 907 s on 16 vCPUs (AMD EPYC).", "RPBE single point of the defect in the perfect supercell, with a search for lower electronic states, in our DFT code (256 atoms): 1,075 s on 16 vCPUs (AMD EPYC).", "RPBE single point of the host alone in the perfect supercell, with a search for lower electronic states, in our DFT code (256 atoms): 582 s on 16 vCPUs (AMD EPYC)."]}